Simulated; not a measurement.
{"series": "Adsorption of compounds of Al on hydroxylated wurtzite ZnO(0001), with 5.6 bridging OH per nm², beyond DFT", "what_changes": "the ligands", "about": "These values are gathered from the members' own records, and the series may have further members that aren't given here. A pair of members is compared in the methods that have both. The methods disagree on it if two put it in opposite orders, each by more than any stated margin, and it's otherwise too close to tell if one is within that margin. Signs are counted likewise. A percentage is null where the mean size is within the margin. Agreement between methods doesn't show that they're right.", "quantities": [{"quantity": "adsorption energy, in eV", "methods_and_checks": ["Plane-wave PAW DFT, with one adsorbate in a periodic slab's cell. A learned potential proposed the poses, r²SCAN+rVV10 relaxed the best, and the other functionals took its lowest structure, which they relaxed again on metals and left as it was elsewhere, so another form may be lower in them. Each value is for the lowest structure found in which the adsorbate stays whole, counted from the clean slab and the free adsorbate, and is negative for binding. A member that reacted in every start, or in effect in its lowest structure, is missing. Reactions weren't searched for and no barrier was calculated, so a member with no remark on a lower product may be only metastable too. Members can also differ in their cell, as each one's coverage shows, and unlike surfaces in their slab's thickness and in how fully they're ended. The methods beyond DFT are single points on r²SCAN+rVV10's structures. The RPA takes the whole slab and PBEsol's orbitals, and rSE adds renormalised single excitations. A CCSD(T)-corrected value is RPA+rSE's on the slab, or failing that r²SCAN+rVV10's, plus CCSD(T)'s difference from it on a capped cluster."], "members": [{"member": "AlCl3", "note": "0.9 per nm²; Al bonded to the surface's O at 1.80 Å, with 1 Al–Cl bond much stretched, with 4 Zn–O bonds of the slab opened; counted from the monomer, though its vapour can be largely dimers; the search also met a lower product of a reaction, at -4.99 eV in r²SCAN+rVV10; in r²SCAN+rVV10 its class is unchecked against measurements; its own record has a doubt; in RPA+rSE its class is unchecked against measurements", "RPA+rSE": -3.62, "RPA": -3.65, "r²SCAN+rVV10": -3.95, "rev-vdW-DF2": -3.51, "RPBE-D3": -3.5, "HSE06-D3": -4.16, "ωB97M-V": -3.96}, {"member": "AlMe2Cl", "note": "0.9 per nm²; Al bonded to the surface's O at 1.77 Å, with 5 Zn–O bonds of the slab opened; counted from the monomer, though its vapour can be largely dimers; the search also met a lower product of a reaction, at -3.97 eV in r²SCAN+rVV10; in r²SCAN+rVV10 its class is unchecked against measurements; in RPA+rSE its class is unchecked against measurements", "RPA+rSE": -2.92, "RPA": -2.86, "r²SCAN+rVV10": -3.19, "rev-vdW-DF2": -2.78, "RPBE-D3": -2.91, "HSE06-D3": -3.32, "ωB97M-V": -3.14}, {"member": "AlMe3", "note": "0.9 per nm²; Al bonded to the surface's O at 1.86 Å, with 2 Al–C bonds much stretched, with 5 Zn–O bonds of the slab opened; counted from the monomer, though its vapour can be largely dimers; the search also met a lower product of a reaction, at -3.37 eV in r²SCAN+rVV10; in r²SCAN+rVV10 its class is unchecked against measurements; its own record has a doubt; in RPA+rSE its class is unchecked against measurements", "RPA+rSE": -1.95, "RPA": -1.72, "r²SCAN+rVV10": -2.31, "rev-vdW-DF2": -1.93, "RPBE-D3": -2.37, "HSE06-D3": -2.34, "ωB97M-V": -2.26}], "agreement": {"margin": 0.05, "all methods": {"on_each_member's_sign": {"agree": 3, "disagree": 0}, "on_each_pair's_order": {"agree": 3, "disagree": 0}}, "RPA against RPA+rSE": {"on_each_member's_sign": {"agree": 3, "disagree": 0}, "on_each_pair's_order": {"agree": 3, "disagree": 0}, "mean_difference": 0.0867, "mean_absolute_difference_as_percent_of_the_mean_size": 3.8, "mean_absolute_difference_in_changes_between_members_as_percent_of_their_mean_size": 15.6}, "r²SCAN+rVV10 against RPA+rSE": {"on_each_member's_sign": {"agree": 3, "disagree": 0}, "on_each_pair's_order": {"agree": 3, "disagree": 0}, "mean_difference": -0.32, "mean_absolute_difference_as_percent_of_the_mean_size": 11.3, "mean_absolute_difference_in_changes_between_members_as_percent_of_their_mean_size": 5.4}, "rev-vdW-DF2 against RPA+rSE": {"on_each_member's_sign": {"agree": 3, "disagree": 0}, "on_each_pair's_order": {"agree": 3, "disagree": 0}, "mean_difference": 0.09, "mean_absolute_difference_as_percent_of_the_mean_size": 3.2, "mean_absolute_difference_in_changes_between_members_as_percent_of_their_mean_size": 7.2}, "RPBE-D3 against RPA+rSE": {"on_each_member's_sign": {"agree": 3, "disagree": 0}, "on_each_pair's_order": {"agree": 3, "disagree": 0}, "mean_difference": -0.0967, "mean_absolute_difference_as_percent_of_the_mean_size": 6.5, "mean_absolute_difference_in_changes_between_members_as_percent_of_their_mean_size": 32.3}, "HSE06-D3 against RPA+rSE": {"on_each_member's_sign": {"agree": 3, "disagree": 0}, "on_each_pair's_order": {"agree": 3, "disagree": 0}, "mean_difference": -0.443, "mean_absolute_difference_as_percent_of_the_mean_size": 15.7, "mean_absolute_difference_in_changes_between_members_as_percent_of_their_mean_size": 9.0}, "ωB97M-V against RPA+rSE": {"on_each_member's_sign": {"agree": 3, "disagree": 0}, "on_each_pair's_order": {"agree": 3, "disagree": 0}, "mean_difference": -0.29, "mean_absolute_difference_as_percent_of_the_mean_size": 10.2, "mean_absolute_difference_in_changes_between_members_as_percent_of_their_mean_size": 7.2}}}]}